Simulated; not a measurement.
{"film": "amorphous In–Ga–Zn oxide (In:Ga:Zn = 1:2:1)", "defect": "one F in place of an O", "series": "F atoms in place of O in amorphous In–Ga–Zn oxide (In:Ga:Zn = 1:2:1), from site to site", "method": "Plane-wave PAW DFT in our DFT code, at the one k-point (¼, ¼, ¼) and at the film's own fixed lattice. r²SCAN found the structures, with the middle of a smooth cutoff at 330 eV in the searches and then at 540 eV. HSE06, DD-PBE0 and HISS are single points at those structures, at 510 eV. DD-PBE0 has 1/ε∞ = 0.287 of exact exchange, by the film's calculated ε∞, and HISS is a double range-separated hybrid. An even number of electrons was relaxed without spin, and then tested for a lower magnetic state in r²SCAN, but not in the hybrids. \"HSE06, relaxed\" is no single point, but has each structure converged again in HSE06. At each charge DFT relaxed starting structures about the site. Where a first round of those gave a form of the wanted sort, with an even number of electrons, a learned potential proposed more. The lowest form of that sort was taken, which needn't be the lowest in the cell. Where hops were searched, it then settled, step by step, into any lower minimum that it reaches with its charge kept, either over less than 0.2 eV or, if that minimum is no hop away, by a way no higher than its lowest hop. The film wasn't annealed about it. At +1 it's the ion F⁻ at the chosen O's site, or within 2.5 Å of it. At −1, r²SCAN searched for a form that traps two further electrons on metals, of which one lies within 4.2 Å of that site or of the ion. Where there is none, or the level (+1/−1) lies over the conduction edge, it's a shallow donor as far as this search shows, and any such trap is at most metastable. Its starts had the ion at or beside its site, so that form and level are for an ion that has had no time to diffuse away. Parting into a neutral vacancy and a distant ion is often lower, and is estimated apart, where both were calculated. That adds the vacancy's formation energy to that of the added ion that is its cell's lowest in r²SCAN, with no interaction or barrier. Charge 0 wasn't searched, since all three traps of one electron that we tested gave it to the band in a larger cell. A hop moves the defect by over 1.5 Å, or changes which anions are bonded to each other. It keeps its charge all the way, and in r²SCAN has a barrier back of at least 0.15 eV. Ways on which the charge leaves for a band weren't aimed at, and don't count. A move of under 2.5 Å counts only if the ion both loses a metal and gains one. Changing places with an O was hardly searched. A hop may only cross the void that it's in, and leaving that can take several times as much, so the lowest doesn't show how mobile it is. Its hops were aimed at places between the film's atoms. Most leave its own site vacant, though an O may move in. Those by way of a second vacancy, which may be far lower, weren't searched. A hop's barrier is r²SCAN's highest saddle over the start, with no zero-point energy or correction for images. Where it has several, those within 0.1 eV of that one were tested too, and some lower ones, as where its prefactor is large. Its rate adds the waiting time over any of them that lengthens the wait by a quarter or more in some method. An untested one may still be the slowest. A rate is along that one way, and counts no time in any minimum but the start. A hop's end may fall further. A single hop may be undone, so these aren't the activation energies of diffusion. Climbing-image nudged elastic bands (NEBs) ran towards the likeliest neighbouring minima. A saddle was sought at each hump, and any that converged was relaxed down both sides, until saddles, or NEBs with no hump, joined the two ends, or a few rounds had run. The lowest hops found are given, with each sort of end in turn. Rates are from harmonic transition-state theory with quantum modes and no thermal expansion, times Skodje and Truhlar's tunnelling factor for a parabolic barrier. A prefactor is one saddle's rate divided by exp(−barrier/kT), so it includes the zero-point energy, which the barrier leaves out. Every method's rate has r²SCAN's prefactor, in which any other mode within 15 cm⁻¹ of zero counts as 15. The modes are the whole cell's, at the lower cutoff. Structures and charges are r²SCAN's. A way that was still unjoined after a few rounds of NEBs was dropped, unless those put it under every joined hop, in which case more were run. In, Ga and Zn count as bonded to O, F or N within 2.65, 2.35 and 2.5 Å, and to Cl within 0.35 more. Two anions are bonded within 2.1 Å, or 2.3 with Cl. A metal's count of O leaves out an added O₂. Its bond to O is broken or made if it passes that length by 0.15 Å on both sides.", "film's_making": "The film is modelled by 8 cubic, periodic and stoichiometric cells of 171 atoms, with no surface and no hydrogen of their own. A learned potential cooled each from a melt, at 10 K/ps from 1,900 to 700 K, at no pressure. r²SCAN relaxed the cells to zero pressure, though a cube keeps a shear stress of about 1 GPa, and aged them: it put a vacancy (neutral, and +2) or a proton at each O, or a hydride beside each metal atom, relaxed, undid that and relaxed again, and kept any form that was over 0.04 eV lower with no O–O or metal–metal bond. A wider search can still find lower ones. A sputtered or ALD film isn't made so, and its structure may differ.", "known_errors": "At 14 sites of seven such defects in two compositions, r²SCAN's search was repeated with about twice the starts and paths. Two, of F and Cl in an O's place, found lower starts and hadn't ended. Of the others' 14 lowest barriers, eight stayed within 0.05 eV, and six fell, by 3 to 23%, so a lower hop is often missed. Converged again in cells four times as large, in r²SCAN at the lower cutoff, 13 barriers moved by 0.06 eV (root mean square; 4% of their mean), and one of them by about 20%. Another, which moves 26 atoms, didn't converge there. At the same structures, 94 r²SCAN barriers, none of them O₂'s, differed in VASP by 0.05 eV (root mean square; 4% of their mean), and the oxide ion's by 9%. Against the RPA at the same structures, 131 barriers of F, Cl, N₂ and the oxide ion differed by 8% in r²SCAN, 4% in HSE06, 5% in DD-PBE0 and 14% in HISS (root mean squares, over their mean of 1.3 eV). These defects' prefactors weren't tested, and nor was the harmonic approximation.", "lab_check": "We know of no measured barrier or rate that is surely this defect's, so these values are unchecked.", "cell": {"atoms": "In18 Ga36 Zn18 O99", "side_Å": 12.88, "film's_density_g/cm³": 5.66}, "site": "cell 2, site 126 (In2Ga), an O that was chosen at random, apart from its cell's others", "charges": [{"charge": "+1", "start": {"it_is": "a fluoride ion", "its_anions": [{"atom": "F", "its_metals_(and_how_many_O_each_has)": "In at 2.12 Å (4 O), In at 2.20 Å (5 O), In at 2.47 Å (5 O)", "Bader_charge_e": -0.79}]}, "search": "18 relaxations at neighbouring places, 6 NEBs and 5 saddles, some of which may be the same", "hops": [{"hop": "F changes places with an O", "its_move_Å": 3.12, "its_metals": {"kept": "In", "lost": "In2", "gained": "InGa"}, "from_its_site_at_the_start_and_the_end_Å": [0.7, 3.6], "an_O_ends_within_1_Å_of_where_it_was": true, "saddles_on_the_way": 1, "film's_change": {"furthest_move": "F by 3.12 Å", "move_over_0.5_Å": "1 F and 1 O", "bonds_broken": "1 Ga–O", "bonds_made": "1 In–O"}, "saddle": {"its_unstable_mode_moves_most": "O", "its_anions": [{"atom": "F", "its_metals_(and_how_many_O_each_has)": "Ga at 1.96 Å (3 O), In at 2.16 Å (4 O)", "Bader_charge_e": -0.79}], "moving_O's_metals": "In at 2.11 Å (4 O), In at 2.12 Å (5 O), In at 2.36 Å (5 O)", "atoms_within_3.5_Å_of_the_moving_O_xyz": "O 0.00 0.00 0.00; In -1.45 -0.37 -1.49; In 0.81 1.94 0.20; In -0.06 -2.17 0.92; F 0.29 0.50 -2.42; Ga 2.05 -0.09 -1.78; O -1.72 -2.13 -0.35; O 2.21 1.39 1.60; O 1.81 -1.91 1.58; O 2.25 1.71 -1.44; Zn 2.02 -0.32 2.59", "imaginary_wavenumber_cm⁻¹": 107}, "end": {"it_is": "a fluoride ion", "its_anions": [{"atom": "F", "its_metals_(and_how_many_O_each_has)": "Ga at 1.89 Å (3 O), In at 2.37 Å (4 O), In at 2.59 Å (4 O)", "Bader_charge_e": -0.81}]}, "end_over_the_start_eV": {"r²SCAN": 0.34, "HSE06": 0.27, "DD-PBE0": 0.25, "HISS": 0.2, "HSE06, relaxed": 0.27}, "barrier_eV": {"r²SCAN": 3.02, "HSE06": 3.16, "DD-PBE0": 3.21, "HISS": 3.42, "HSE06, relaxed": 3.17}, "barrier's_range_across_methods": {"eV": 0.4, "percent_of_their_mean": 13}, "zero-point_change_eV": -0.04, "rates": {"100 °C": {"prefactor_THz": 39.0, "log10_of_the_rate_per_second": {"r²SCAN": -27.2, "HSE06": -29.1, "DD-PBE0": -29.8, "HISS": -32.6, "HSE06, relaxed": -29.2}, "range_in_decades": 5.5}, "250 °C": {"prefactor_THz": 34.0, "log10_of_the_rate_per_second": {"r²SCAN": -15.6, "HSE06": -16.9, "DD-PBE0": -17.4, "HISS": -19.5, "HSE06, relaxed": -17.0}, "range_in_decades": 3.9}, "400 °C": {"prefactor_THz": 31.0, "log10_of_the_rate_per_second": {"r²SCAN": -9.1, "HSE06": -10.2, "DD-PBE0": -10.6, "HISS": -12.1, "HSE06, relaxed": -10.2}, "range_in_decades": 3.0}}}], "barriers_of_the_other_hops_that_were_found,_in_r²SCAN_at_the_lower_cutoff_eV": [3.25, 3.55]}], "note_on_the_runs": "A run of rough relaxations has up to four, with the time of all and the steps of the longest.", "run_times": ["rough r²SCAN relaxations of a search, in our DFT code, 5 runs (171 atoms): 334 to 2,197 s each on 4 vCPUs (AMD EPYC, AMD EPYC 9755, Intel Xeon).", "rough r²SCAN bands, with their saddles and descents, in our DFT code, 6 runs (171 atoms): 503 to 2,105 s each on 4 vCPUs (AMD EPYC, AMD EPYC 9755, Intel Xeon).", "r²SCAN saddle search and single point, in our DFT code (171 atoms): 304 s on 8 vCPUs (AMD EPYC 9755).", "single points in HSE06, DD-PBE0, HISS, with the search for lower states, in our DFT code, 2 runs (171 atoms): 43 s each on one H100.", "HSE06 saddle search and single point, in our DFT code (171 atoms): 47 s on one H100.", "r²SCAN relaxation and single point, in our DFT code (171 atoms): 317 s on 8 vCPUs (AMD EPYC 9755).", "HSE06 relaxation and single point, in our DFT code (171 atoms): 41 s on one H100.", "the whole cell's rough r²SCAN force constants, by finite differences, in our DFT code, 2 runs (171 atoms): 222 to 239 s each on one H100."]}